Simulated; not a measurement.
{"material": "R-3c LaAlO₃(10-14) on Fm-3m CaF₂(110)", "family": "junctions of semiconductors and insulators", "design": {"substrate": "CaF2", "film": "LaAlO3", "fit": 1}, "method": "One abrupt interface between two stoichiometric slabs in vacuum, at 0 K, with the film strained to the substrate. Indices are on the axes of each space group's standard setting. Each crystal was relaxed beforehand in r²SCAN+rVV10 in VASP. The learned potential PET-MAD ranked its faces and endings, and with D3 chose the arrangement, and but for magnetic metals and some other magnets set the film's thinning and inner displacements and each slab's far face, which DFT holds as they are. r²SCAN+rVV10 in our DFT code (PAW, 480 eV, dipole correction) relaxed up to 6 Å on each side of the interface, and the same atoms of each slab alone, for up to three pairs of endings. The values are those of the pair with the highest work of separation less the cost of its two cuts, which is the potential's less what the bare slabs gain in DFT. Band edges are those of the unstrained bulk crystals in HSE06, plus any spin–orbit shift from r²SCAN in VASP, lined up by the atoms' potentials in each slab's middle, and followed to the interface along any field there.", "check_against_measurements": {"summary": "The valence offsets were compared with published measurements on 103 pairs, whatever face was measured, and the conduction offsets on 40, many of them derived from measured gaps. They were 0.91 and 0.93 eV off (root mean square). Half of the valence offsets were within 0.38 eV, but 19 missed by over 1 eV, and the worst by 3.9 eV. Sorted afterwards, those with a face that is said to be made neutral by a partly filled plane, or with a warning of a field, did no better than predicting no change, and those with a gap of over 6 eV were about 1.2 eV off. The work and the dipole are unchecked. About a fifth of the library was added after this comparison: most of its magnets, ordered alloys and semimetals, every crystal of over 24 atoms, and those with Pr, Nd or a noble gas.", "properties": {"valence offset": {"bar": "missed, with a mean error in a change of 0.92 eV, against a bar of 0.35 and 1.76 for predicting no change", "least_change_taken_as_resolved": "0.95 eV"}, "conduction offset": {"bar": "missed, with a mean error in a change of 0.70 eV, against a bar of 0.35 and 1.42 for predicting no change", "least_change_taken_as_resolved": "0.95 eV"}}}, "known_limit": "Our DFT code often warns that a k-mesh, which is shifted off Γ, lacks the crystal's symmetry. For 107 bulk crystals with that warning, the HSE06 gaps were within 0.1 eV of VASP's. Its effect on the slabs is untested.", "warnings": ["Nothing tests how far the two crystals would react in time, or whether this interface could be grown. Other faces, endings or oxygen contents can give very different values."], "caution": "Some of these results are doubtful; see the notes after them.", "substrate": {"formula": "CaF2", "space_group": "Fm-3m", "lattice_lengths_A": [5.427, 5.427, 5.427], "face": "(110)", "cells_in_the_ending": 1, "outer_planes_before_relaxing": "CaF₂, CaF₂ at 1.9 Å", "on_the_relaxed_bare_face": "each element's outermost atom lies at a depth of 0.0 Å for F and 0.2 Å for Ca", "hse06_gap_eV": 9.49, "r2scan_rvv10_gap_without_spin_orbit_coupling_eV": 7.94, "spin_orbit_coupling_included": false, "bare_ionisation_energy_eV": 8.77, "bare_electron_affinity_eV": -0.72}, "film": {"formula": "LaAlO3", "space_group": "R-3c", "lattice_lengths_A": [5.35, 5.35, 13.066], "face": "(10-14)", "cells_in_the_ending": 1, "outer_planes_before_relaxing": "O₂, La₂Al₂O₂ at 1.3 Å, O₄ at 2.6 Å (the cut goes through a plane of O₄, and leaves it partly filled, with O₂)", "on_the_relaxed_bare_face": "each element's outermost atom lies at a depth of 0.0 Å for O, 0.9 Å for La and 1.1 Å for Al", "note": "The lattice lengths are the unstrained crystal's, and the bare levels the strained film's.", "hse06_gap_eV": 5.24, "r2scan_rvv10_gap_without_spin_orbit_coupling_eV": 4.34, "spin_orbit_coupling_included": true, "bare_ionisation_energy_eV": 7.45, "bare_electron_affinity_eV": 2.21}, "fit": "1 cell of LaAlO₃(10-14) on 2 of CaF₂(110), with [1-210] along [001], in 41.6 Å² and 130 atoms; the film is strained by +1.5% and +1.4% in the plane and −0.6% along its normal", "values": {"valence_offset_eV": 2.93, "conduction_offset_eV": -1.31, "work_of_separation_J_per_m2": 1.06, "shortest_distance_across_A": 2.27, "interface_dipole_eV": 1.61, "alignment": "straddling (type I), with the lower conduction edge in LaAlO₃ and the higher valence edge in LaAlO₃"}, "standard_errors": {"work_of_separation_J_per_m2": 0.08, "valence_offset_eV": 0.24, "conduction_offset_eV": 0.24, "interface_dipole_eV": 0.28, "shortest_distance_across_A": 0.03}, "definitions": {"valence_offset_eV": "The film's valence edge less the substrate's.", "conduction_offset_eV": "The film's conduction edge less the substrate's.", "work_of_separation_J_per_m2": "The energy to part the interface into two relaxed slabs, with the film still strained.", "shortest_distance_across_A": "The shortest distance between an atom of the substrate and one of the film.", "interface_dipole_eV": "How far joining raises the film's levels against the substrate's, from where a common vacuum level puts them.", "standard_errors": "Rough allowances for tied endings, a field in a slab, charge in r²SCAN's bands or a semimetal's gap on the k-mesh. They aren't statistical, and leave out the method's own error."}, "search": ["the learned potential PET-MAD, with D3's dispersion, relaxed 30 placings of 3 pairs of endings, and has a work of separation of 1.26 J/m² for this one", "CaF₂ ends, before relaxing and in one cell of its face, in CaF₂, CaF₂ at 1.9 Å", "LaAlO₃ ends, before relaxing and in one cell of its face, in O₂, La₂Al₂O₂ at 1.3 Å, O₄ at 2.6 Å (the cut goes through a plane of O₄, and leaves it partly filled, with O₂)"], "other_endings": ["in the same DFT with LaAlO₃ ending in O₂, La₂Al₂O₂ at 1.4 Å, O₄ at 2.7 Å (the cut goes through a plane of O₄, and leaves it partly filled, with O₂), which ranks 0.02 J/m² behind: valence offset +2.46 eV, conduction offset −1.79 eV, dipole +1.05 eV and work of separation 1.22 J/m², with a bare ionisation energy of 7.37 eV for LaAlO₃ and O–Ca nearest across (its joined cell's furthest atom, of O, moved 0.45 Å)", "in the same DFT with LaAlO₃ ending in O₂, La₂Al₂O₂ at 1.4 Å, O₄ at 2.7 Å (the cut goes through a plane of O₄, and leaves it partly filled, with O₂), which ranks 0.18 J/m² behind: valence offset +2.83 eV, conduction offset −1.42 eV, dipole +1.65 eV and work of separation 1.03 J/m², with a bare ionisation energy of 7.59 eV for LaAlO₃ and O–Ca nearest across (its joined cell's furthest atom, of O, moved 0.58 Å)", "another pair of endings ties with the first, in this ranking or in the potential's alone, so its values could have come first"], "bonding": "shortest distance across 2.27 Å (O–Ca, the film's atom first); contacts within 1.17 times their covalent radii and 0.7 Å of both atoms' shortest: O–Ca 4.8 per nm² at 2.27 Å, La–F 9.6 per nm² at 2.73–2.79 Å", "structure": {"cell_A": [[0.0, 5.427, 0.0], [-7.675, 0.0, 0.0], [0.0, 0.0, 50.4]], "symbols": "Ca F F Ca F F Ca F F Ca F F Ca F F Ca F F Ca F F Ca F F Ca F F Ca F F Ca F F Ca F F Ca F F Ca F F Ca F F Ca F F Ca F F Ca F F Ca F F Ca F F O O La La Al Al O O O O O O La La Al Al O O O O O O La La Al Al O O O O O O La La Al Al O O O O O O La La Al Al O O O O O O La La Al Al O O O O O O La La Al Al O O O O", "substrate_atoms": 60, "positions_from_the_learned_potential_A": [[-1.92, 2.71, 6.88], [-3.83, 4.0, 6.7], [-3.83, 1.43, 6.69], [-3.84, 5.43, 8.55], [-1.92, 1.35, 8.65], [-1.92, 4.08, 8.66], [-1.92, 2.71, 10.57], [-3.84, 4.07, 10.54], [-3.84, 1.35, 10.54], [-3.84, 0.0, 12.47], [-1.92, 1.36, 12.47], [-1.92, 4.07, 12.47], [-1.92, 2.71, 14.39], [-3.84, 4.07, 14.39], [-3.84, 1.36, 14.39], [-3.84, 0.0, 16.3], [-1.92, 1.36, 16.3], [-1.92, 4.07, 16.3], [-1.92, 2.71, 18.22], [-3.84, 4.07, 18.22], [-3.84, 1.36, 18.22], [-3.84, 0.01, 20.09], [-1.89, 1.36, 20.17], [-1.95, 4.07, 20.19], [-1.93, 2.72, 22.11], [-3.86, 3.98, 22.12], [-3.81, 1.29, 22.02], [-3.83, 5.27, 23.88], [-2.22, 1.42, 24.19], [-1.67, 4.06, 24.07], [-5.75, 2.71, 6.88], [-7.67, 4.0, 6.7], [-7.67, 1.43, 6.69], [-7.67, 5.43, 8.55], [-5.75, 1.35, 8.65], [-5.75, 4.08, 8.66], [-5.76, 2.71, 10.57], [-7.67, 4.07, 10.54], [-7.67, 1.35, 10.54], [0.0, 0.0, 12.47], [-5.76, 1.36, 12.47], [-5.76, 4.07, 12.47], [-5.76, 2.71, 14.39], [0.0, 4.07, 14.39], [-7.67, 1.36, 14.39], [-7.67, 0.0, 16.3], [-5.76, 1.36, 16.3], [-5.76, 4.07, 16.3], [-5.76, 2.71, 18.22], [-7.67, 4.07, 18.22], [0.0, 1.36, 18.22], [-0.0, 5.42, 20.09], [-5.79, 1.36, 20.19], [-5.73, 4.06, 20.17], [-5.77, 2.71, 22.11], [-7.65, 4.14, 22.02], [-0.02, 1.45, 22.11], [-0.0, 0.16, 23.88], [-5.5, 1.37, 24.08], [-6.07, 4.0, 24.2], [-3.78, 1.69, 43.71], [-7.62, 3.74, 43.71], [-5.72, 2.7, 42.79], [-1.89, 2.73, 42.78], [-7.63, 5.21, 42.63], [-3.79, 0.22, 42.63], [-5.72, 0.05, 42.73], [-1.88, 5.38, 42.72], [-3.84, 3.95, 41.67], [-7.67, 1.48, 41.67], [-7.58, 4.23, 41.12], [-3.76, 1.19, 41.12], [-1.88, 5.42, 40.06], [-5.72, 0.01, 40.05], [-3.79, 2.72, 40.07], [-7.63, 2.71, 40.07], [-1.87, 2.8, 40.09], [-5.71, 2.63, 40.07], [-0.03, 1.22, 38.89], [-3.86, 4.21, 38.89], [-3.7, 1.51, 38.58], [-7.55, 3.91, 38.58], [-5.71, 2.72, 37.41], [-1.87, 2.72, 37.41], [-7.62, 0.0, 37.41], [-3.78, 0.0, 37.41], [-5.7, 0.15, 37.42], [-1.87, 5.28, 37.4], [-3.89, 3.98, 36.18], [-0.04, 1.45, 36.18], [-7.5, 4.16, 36.0], [-3.69, 1.27, 36.0], [-1.86, 0.0, 34.76], [-5.7, 0.0, 34.76], [-3.78, 2.72, 34.76], [-7.61, 2.71, 34.76], [-1.86, 2.86, 34.77], [-5.7, 2.57, 34.75], [-0.05, 1.27, 33.52], [-3.87, 4.16, 33.52], [-3.66, 1.45, 33.34], [-7.52, 3.98, 33.34], [-5.69, 2.72, 32.1], [-1.85, 2.72, 32.1], [-7.61, 0.0, 32.1], [-3.77, 0.0, 32.1], [-5.69, 0.15, 32.12], [-1.85, 5.28, 32.09], [-3.85, 3.9, 30.97], [-7.67, 1.53, 30.97], [-7.52, 4.22, 30.61], [-3.7, 1.21, 30.61], [-1.85, 5.41, 29.51], [-5.68, 0.02, 29.51], [-3.76, 2.74, 29.42], [-7.6, 2.7, 29.42], [-1.84, 2.81, 29.48], [-5.68, 2.62, 29.47], [-7.65, 1.13, 28.47], [-3.81, 4.3, 28.47], [-3.69, 1.62, 27.72], [-7.54, 3.81, 27.73], [-5.69, 2.69, 26.42], [-1.85, 2.75, 26.42], [-7.6, 0.13, 27.03], [-3.76, 5.3, 27.03], [-5.67, 0.1, 26.93], [-1.83, 5.33, 26.92], [-3.81, 4.0, 25.77], [-7.64, 1.43, 25.77]], "relaxed_positions_A": [[-1.92, 2.71, 6.88], [-3.83, 4.0, 6.7], [-3.83, 1.43, 6.69], [-3.84, 5.43, 8.55], [-1.92, 1.35, 8.65], [-1.92, 4.08, 8.66], [-1.92, 2.71, 10.57], [-3.84, 4.07, 10.54], [-3.84, 1.35, 10.54], [-3.84, 0.0, 12.47], [-1.92, 1.36, 12.47], [-1.92, 4.07, 12.47], [-1.92, 2.71, 14.39], [-3.84, 4.07, 14.39], [-3.84, 1.36, 14.39], [-3.84, 0.0, 16.3], [-1.92, 1.36, 16.3], [-1.92, 4.07, 16.3], [-1.92, 2.71, 18.22], [-3.84, 4.07, 18.22], [-3.84, 1.36, 18.22], [-3.84, 0.0, 20.12], [-1.89, 1.36, 20.14], [-1.94, 4.07, 20.16], [-1.92, 2.72, 22.12], [-3.85, 3.99, 22.08], [-3.82, 1.3, 21.99], [-3.83, 5.26, 23.88], [-2.19, 1.4, 24.11], [-1.67, 4.06, 24.04], [-5.75, 2.71, 6.88], [-7.67, 4.0, 6.7], [-7.67, 1.43, 6.69], [-7.67, 5.43, 8.55], [-5.75, 1.35, 8.65], [-5.75, 4.08, 8.66], [-5.76, 2.71, 10.57], [-7.67, 4.07, 10.54], [-7.67, 1.35, 10.54], [0.0, 0.0, 12.47], [-5.76, 1.36, 12.47], [-5.76, 4.07, 12.47], [-5.76, 2.71, 14.39], [0.0, 4.07, 14.39], [-7.67, 1.36, 14.39], [-7.67, 0.0, 16.3], [-5.76, 1.36, 16.3], [-5.76, 4.07, 16.3], [-5.76, 2.71, 18.22], [-7.67, 4.07, 18.22], [0.0, 1.36, 18.22], [0.0, 5.42, 20.12], [-5.78, 1.36, 20.16], [-5.73, 4.07, 20.14], [-5.76, 2.71, 22.12], [-7.66, 4.12, 21.99], [-0.01, 1.43, 22.08], [0.0, 0.17, 23.88], [-5.5, 1.36, 24.04], [-6.03, 4.03, 24.12], [-3.79, 1.69, 43.72], [-7.63, 3.74, 43.72], [-5.73, 2.7, 42.8], [-1.9, 2.73, 42.8], [-7.64, 5.21, 42.64], [-3.8, 0.22, 42.64], [-5.73, 0.05, 42.74], [-1.89, 5.38, 42.73], [-3.85, 3.95, 41.68], [-7.68, 1.48, 41.68], [-7.59, 4.23, 41.13], [-3.77, 1.19, 41.13], [-1.89, 5.42, 40.07], [-5.73, 0.01, 40.06], [-3.8, 2.71, 40.08], [-7.64, 2.71, 40.08], [-1.88, 2.8, 40.1], [-5.72, 2.63, 40.08], [-0.04, 1.22, 38.9], [-3.87, 4.21, 38.9], [-3.71, 1.51, 38.59], [-7.56, 3.91, 38.59], [-5.72, 2.71, 37.42], [-1.88, 2.72, 37.43], [-7.63, 0.0, 37.42], [-3.8, 0.0, 37.42], [-5.71, 0.15, 37.44], [-1.88, 5.28, 37.41], [-3.9, 3.98, 36.19], [-0.05, 1.45, 36.19], [-7.51, 4.16, 36.01], [-3.7, 1.27, 36.01], [-1.87, 0.0, 34.77], [-5.71, 0.0, 34.77], [-3.79, 2.71, 34.77], [-7.63, 2.71, 34.77], [-1.87, 2.86, 34.78], [-5.71, 2.56, 34.76], [-0.06, 1.27, 33.53], [-3.88, 4.16, 33.53], [-3.67, 1.45, 33.36], [-7.53, 3.98, 33.35], [-5.7, 2.71, 32.12], [-1.87, 2.72, 32.12], [-7.62, 0.0, 32.12], [-3.78, 0.0, 32.12], [-5.7, 0.15, 32.13], [-1.87, 5.28, 32.1], [-3.86, 3.91, 30.96], [-7.68, 1.52, 30.96], [-7.54, 4.22, 30.6], [-3.71, 1.21, 30.6], [-1.85, 5.41, 29.51], [-5.69, 0.02, 29.51], [-3.78, 2.74, 29.42], [-7.61, 2.69, 29.42], [-1.85, 2.81, 29.44], [-5.69, 2.62, 29.42], [-7.66, 1.14, 28.45], [-3.82, 4.29, 28.45], [-3.71, 1.6, 27.72], [-7.56, 3.83, 27.72], [-5.7, 2.69, 26.48], [-1.86, 2.74, 26.48], [-7.61, 0.14, 27.01], [-3.77, 5.29, 27.01], [-5.68, 0.08, 26.9], [-1.84, 5.35, 26.89], [-3.81, 3.98, 25.76], [-7.64, 1.45, 25.76]], "largest_force_eV_per_A": 0.039}, "notes_on_the_results": {"warnings": ["LaAlO₃'s bare levels, and so the dipole, are those of its partly filled plane, and may be far from a real surface's. So may the line-up, where the crystals hardly bond."]}, "run_times": ["structure search with the learned potential PET-MAD and D3 (130 atoms): 374 s on 16 vCPUs (AMD EPYC).", "r²SCAN+rVV10 potentials and edges of a bulk crystal in our DFT code, 2 runs (3 to 10 atoms): 9 s each on 16 vCPUs (Intel Xeon).", "HSE06 band edges of a bulk crystal in our DFT code, 2 runs (3 to 10 atoms): 5 to 6 s each on 16 vCPUs (AMD EPYC, Intel Xeon).", "r²SCAN+rVV10 relaxation of a slab in our DFT code, 7 runs (60 to 130 atoms): 43 to 581 s each on 16 vCPUs (AMD EPYC, Intel Xeon).", "r²SCAN+rVV10 single point of a slab in our DFT code, 7 runs (60 to 130 atoms): 35 to 260 s each on 16 vCPUs (AMD EPYC, Intel Xeon)."]}